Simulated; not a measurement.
{"material": "amorphous Ge₂₅Sb₉Te₆₆", "family": "chalcogenide glasses", "design": {"Ge": 25, "As": 0, "Sb": 9, "Si": 0, "Ga": 0, "chalcogens": {"Te": 100}}, "nominal_atomic_percent": {"Ge": 25, "Sb": 9, "Te": 66.0}, "method": "One small cell of this glass, which a learned potential quenched from the melt. r²SCAN-D3 in the DFT code relaxed the atoms without spin, in a cell whose volume the potential had set, and HSE06 was run on the result. A gap lies between a cell's highest filled and lowest empty levels at Γ. The gap without tail states leaves about four orbitals per hundred atoms out of each band. The formation energy is from the elements' crystals, with no correction. The quench is many orders of magnitude faster than any real melt's, and the glass has no hydrogen or pores, so a deposited film may be denser or lighter. This composition may crystallise or unmix when it is really melted. In tests r²SCAN-D3 lowered the potential's resting cells by 20 to 75 meV/atom, so the potential's structures are approximate.", "check_against_measurements": "None of these values has been checked against measurements.", "atoms_in_the_cell": {"Ge": 20, "Sb": 8, "Te": 54}, "shows_crystalline_order": false, "formation_energy_ev_per_atom": 0.043, "r2scan_gap_ev": 0.188, "r2scan_gap_without_tail_states_ev": 0.753, "hse06_gap_ev": 0.294, "hse06_gap_without_tail_states_ev": 1.021, "relaxation": {"converged": true, "steps": 20, "energy_change_ev": -2.448, "largest_force_left_ev_per_angstrom": 0.073}, "structure_from_the_learned_potential": {"cubic_cell_side_angstrom": 14.09, "positions_angstrom": {"Ge": [[9.981, 13.818, 6.641], [5.874, 11.283, 12.795], [12.298, 11.542, 13.876], [13.682, 1.38, 12.897], [0.519, 6.618, 0.057], [8.646, 12.647, 1.248], [12.635, 10.653, 7.256], [5.939, 3.069, 8.853], [7.655, 7.682, 11.909], [3.718, 13.682, 5.136], [4.717, 6.191, 9.992], [2.674, 9.997, 14.056], [13.229, 4.892, 12.055], [11.919, 6.859, 8.37], [4.439, 14.081, 8.682], [1.623, 8.131, 7.427], [13.808, 8.87, 10.582], [5.758, 7.541, 13.529], [2.476, 11.983, 6.649], [3.855, 9.957, 10.023]], "Sb": [[8.84, 3.654, 13.215], [0.881, 9.536, 3.38], [0.162, 4.161, 3.005], [8.777, 10.094, 7.461], [10.866, 3.749, 5.567], [3.605, 3.651, 5.705], [13.829, 0.919, 6.33], [11.206, 2.476, 9.514]], "Te": [[7.667, 12.785, 3.694], [1.976, 3.979, 0.801], [7.007, 13.507, 13.498], [12.631, 13.236, 11.912], [9.23, 6.235, 0.758], [13.118, 3.9, 7.259], [0.019, 12.192, 5.363], [9.201, 1.408, 11.292], [1.867, 0.097, 8.616], [8.354, 12.706, 8.536], [8.567, 2.321, 1.645], [0.249, 2.751, 10.771], [3.415, 4.091, 9.193], [3.559, 7.331, 12.087], [5.708, 5.575, 1.136], [1.794, 1.238, 0.225], [5.017, 11.588, 8.129], [4.559, 7.904, 8.059], [12.07, 13.729, 8.375], [1.877, 5.679, 4.702], [13.161, 12.794, 1.879], [13.952, 9.45, 13.193], [5.652, 9.766, 0.851], [6.624, 9.67, 5.577], [0.541, 6.531, 9.792], [4.929, 2.942, 3.253], [5.892, 3.688, 13.23], [12.118, 3.183, 14.023], [7.711, 8.248, 3.477], [11.714, 1.282, 4.379], [4.96, 12.676, 3.045], [7.126, 10.013, 10.837], [5.881, 5.491, 6.16], [7.312, 5.764, 10.139], [10.244, 7.661, 12.713], [7.322, 3.922, 4.294], [1.892, 11.843, 1.931], [9.917, 10.51, 0.413], [5.514, 1.054, 6.537], [10.831, 5.194, 10.719], [9.374, 6.688, 7.041], [12.862, 6.463, 2.066], [2.983, 9.543, 5.229], [1.927, 1.327, 4.238], [2.45, 7.719, 1.702], [9.142, 2.56, 7.493], [10.52, 0.376, 1.19], [11.369, 9.3, 9.69], [5.527, 1.135, 10.711], [1.244, 10.405, 9.021], [13.205, 8.155, 6.121], [3.469, 11.991, 12.032], [10.174, 7.427, 4.507], [10.501, 11.178, 5.478]]}}, "structure_relaxed_by_dft": {"cubic_cell_side_angstrom": 14.09, "positions_angstrom": {"Ge": [[9.929, 14.04, 6.949], [5.842, 11.148, 12.65], [12.366, 11.595, 13.841], [13.471, 1.594, 12.92], [0.16, 6.441, 0.394], [8.665, 12.502, 1.025], [12.765, 10.627, 6.982], [5.998, 3.133, 8.772], [7.638, 7.332, 11.993], [3.903, 13.504, 5.148], [4.59, 6.088, 9.896], [2.65, 9.888, 13.872], [13.302, 5.199, 11.783], [11.905, 7.034, 8.268], [4.501, 0.019, 8.851], [1.882, 8.078, 7.16], [13.797, 8.938, 10.508], [5.687, 7.335, 13.494], [2.459, 12.064, 6.732], [3.596, 9.899, 10.225]], "Sb": [[9.546, 3.648, 12.696], [0.985, 9.592, 3.314], [0.325, 4.246, 3.527], [8.768, 10.434, 7.772], [10.757, 3.88, 5.276], [3.786, 3.457, 5.684], [13.708, 1.153, 6.09], [11.533, 2.763, 9.257]], "Te": [[7.782, 13.081, 3.43], [1.904, 4.184, 0.934], [7.1, 13.323, 13.201], [13.189, 13.217, 11.961], [8.488, 5.747, 2.082], [13.27, 4.136, 6.642], [0.153, 12.197, 5.244], [9.878, 1.354, 11.089], [1.977, 0.276, 8.373], [8.539, 12.936, 8.974], [7.861, 2.249, 0.632], [0.211, 2.84, 10.773], [3.379, 3.947, 8.963], [3.495, 6.659, 12.268], [5.769, 5.634, 1.443], [1.404, 1.457, 0.481], [5.032, 11.563, 8.645], [4.587, 7.876, 7.999], [12.288, 14.029, 8.262], [2.386, 5.755, 4.718], [12.645, 12.918, 1.996], [13.836, 9.387, 13.165], [5.559, 9.616, 0.695], [6.52, 10.371, 6.011], [0.629, 6.569, 9.863], [4.821, 2.444, 3.241], [5.694, 3.491, 13.556], [11.96, 3.357, 0.132], [7.373, 8.601, 4.02], [11.542, 1.375, 4.226], [5.057, 12.5, 2.946], [7.027, 9.615, 10.798], [6.098, 5.201, 5.992], [7.189, 5.451, 10.093], [9.612, 6.943, 13.663], [7.499, 3.724, 4.133], [1.966, 11.71, 1.665], [9.972, 10.423, 0.064], [5.752, 0.772, 6.624], [10.862, 5.408, 10.451], [9.316, 6.924, 7.176], [12.623, 6.278, 2.589], [3.142, 9.511, 5.109], [2.298, 1.147, 3.938], [2.35, 7.552, 1.629], [9.223, 2.849, 7.415], [10.529, 0.211, 0.819], [11.325, 9.253, 9.794], [5.68, 1.279, 10.784], [1.22, 10.44, 8.901], [13.132, 8.156, 5.868], [3.444, 12.052, 12.101], [10.059, 8.232, 4.85], [10.377, 11.381, 5.626]]}}, "run_times": ["a learned potential's quench at 0.5 K/ps in LAMMPS, 4 melts to a run, 4 runs (400 atoms): 4,371 to 4,519 s each on 4 vCPUs (Intel Xeon).", "a learned potential's quench of 6 small cells in LAMMPS (81 atoms): 335 s on 4 vCPUs (AMD EPYC).", "r²SCAN-D3 relaxation, 6 runs (78 to 82 atoms): 149 to 378 s each on 16 vCPUs (AMD EPYC, Intel Xeon).", "r²SCAN-D3 single point, 6 runs (78 to 82 atoms): 12 to 18 s each on 16 vCPUs (AMD EPYC).", "HSE06 single point, 6 runs (78 to 82 atoms): 33 to 63 s each on 16 vCPUs (AMD EPYC, Intel Xeon)."]}